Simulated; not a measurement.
{"series": "Adsorption of NH3 on NHx-ended silicon nitride", "what_changes": "its form and face", "about": "These values are gathered from the members' own records, and the series may have further members that aren't given here. A pair of members is compared in the methods that have both. The methods disagree on it if two put it in opposite orders, each by more than any stated margin, and it's otherwise too close to tell if one is within that margin. Signs are counted likewise. A percentage is null where the mean size is within the margin. Agreement between methods doesn't show that they're right.", "quantities": [{"quantity": "adsorption energy, in eV", "methods_and_checks": ["Plane-wave PAW DFT, with one adsorbate in a periodic slab's cell. A learned potential proposed the poses, r²SCAN+rVV10 relaxed the best, and the other functionals took its lowest structure, which they relaxed again on metals and left as it was elsewhere, so another form may be lower in them. Each value is for the lowest structure found in which the adsorbate stays whole, counted from the clean slab and the free adsorbate, and is negative for binding. A member that reacted in every start, or in effect in its lowest structure, is missing. Reactions weren't searched for and no barrier was calculated, so a member with no remark on a lower product may be only metastable too. Members can also differ in their cell, as each one's coverage shows, and unlike surfaces in their slab's thickness and in how fully they're ended."], "members": [{"member": "β-Si₃N₄(0001) with 6.0 NH₂ and 6.0 NH per nm²", "note": "0.7 per nm²; hydrogen-bonded; its class is unchecked against measurements", "r²SCAN+rVV10": -0.3, "rev-vdW-DF2": -0.24, "RPBE-D3": -0.31, "HSE06-D3": -0.29, "ωB97M-V": -0.27}, {"member": "β-Si₃N₄(10-10) with 4.5 NH₂ and 4.5 NH per nm²", "note": "0.8 per nm²; hydrogen-bonded; its class is unchecked against measurements", "r²SCAN+rVV10": -0.4, "rev-vdW-DF2": -0.38, "RPBE-D3": -0.39, "HSE06-D3": -0.43, "ωB97M-V": -0.38}, {"member": "amorphous Si₃N₄ with 4.3 NH₂ and 4.3 NH per nm²", "note": "0.9 per nm²; N bonded to the surface's Si at 2.05 Å, hydrogen-bonded; counted from a metastable form of the clean slab; its class is unchecked against measurements", "r²SCAN+rVV10": -0.61, "rev-vdW-DF2": -0.54, "RPBE-D3": -0.53, "HSE06-D3": -0.57, "ωB97M-V": -0.54}], "agreement": {"margin": 0.05, "all methods": {"on_each_member's_sign": {"agree": 3, "disagree": 0}, "on_each_pair's_order": {"agree": 3, "disagree": 0}}, "rev-vdW-DF2 against r²SCAN+rVV10": {"on_each_member's_sign": {"agree": 3, "disagree": 0}, "on_each_pair's_order": {"agree": 3, "disagree": 0}, "mean_difference": 0.05, "mean_absolute_difference_as_percent_of_the_mean_size": 11.5, "mean_absolute_difference_in_changes_between_members_as_percent_of_their_mean_size": 16.1}, "RPBE-D3 against r²SCAN+rVV10": {"on_each_member's_sign": {"agree": 3, "disagree": 0}, "on_each_pair's_order": {"agree": 3, "disagree": 0}, "mean_difference": 0.0267, "mean_absolute_difference_as_percent_of_the_mean_size": 7.6, "mean_absolute_difference_in_changes_between_members_as_percent_of_their_mean_size": 29.0}, "HSE06-D3 against r²SCAN+rVV10": {"on_each_member's_sign": {"agree": 3, "disagree": 0}, "on_each_pair's_order": {"agree": 3, "disagree": 0}, "mean_difference": 0.00667, "mean_absolute_difference_as_percent_of_the_mean_size": 6.1, "mean_absolute_difference_in_changes_between_members_as_percent_of_their_mean_size": 22.6}, "ωB97M-V against r²SCAN+rVV10": {"on_each_member's_sign": {"agree": 3, "disagree": 0}, "on_each_pair's_order": {"agree": 3, "disagree": 0}, "mean_difference": 0.04, "mean_absolute_difference_as_percent_of_the_mean_size": 9.2, "mean_absolute_difference_in_changes_between_members_as_percent_of_their_mean_size": 16.1}}}]}